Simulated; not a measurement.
{"property": "how strain changes a point defect's energies", "host": "zinc-blende GaP", "formula": "GaP", "defect": "an interstitial P", "symbol": "P_i", "method": "Plane-wave PAW DFT, in a supercell of 256 sites with one k-point away from Γ, Gaussian smearing of 0.01 eV and no symmetry, at 0 K and without vibrations, dispersion or spin–orbit coupling. Each charge starts from its own lowest site, structure and spin, which a search of many sites, rebonded shapes and random moves had found in r²SCAN and HSE06, without strain. Other low shapes or spins were tried again here, and any that came lower was taken. HSE06 relaxed the atoms to 0.005 eV/Å without strain, and to 0.01 at each strain of the series. DD-r²SCAN and r²SCAN each moved the atoms again, without strain. Each method has its own lattice and elastic constants, and its cutoff's middle is 390 eV in HSE06, 450 eV in DD-r²SCAN and 450 eV in r²SCAN. DD-r²SCAN is a dielectric-dependent global hybrid on r²SCAN, whose 10.7% of exact exchange is the inverse of r²SCAN's optical permittivity. G₀W₀ gives only the slope of the host's gap, on r²SCAN's orbitals and lattice and among 6×6×6 k-points. Each relaxed cell was searched for lower electronic states, with an open shell's net spin held. A strained one starts from the unstrained structure and magnetic order, so another form may come lower under strain. Dipoles come from the stress less the perfect supercell's, averaged over the defect's own symmetry. Charged formation energies have Kumagai and Oba's correction, with r²SCAN's static permittivity and its slope in the strain. Their dipoles take the band edge's own slope, in place of the program's estimated offset.", "known_error": "Against measurements, and as a share of their mean size, HSE06 missed the volumes of 12 dopants in Si, Ge, GaAs and diamond by 20% on average, the pressure shifts of 16 levels in Si, Ge, GaAs and InP by 19%, and the traceless dipoles of 6 defects in Si and diamond by 26%, with every clear sign right. Most of those levels' shifts are largely the band's own. No other host was checked, and so no oxide or nitride.", "definitions": "Strain and stress are positive in tension. The conventional cell's a lies along x and its b in the plane of x and y, and tensors are listed as xx, yy, zz, yz, xz and xy. The elastic dipole is minus the formation energy's slope in the strain, with the atoms' chemical potentials fixed. The relaxation volume is that energy's slope in the pressure, where 1 Å³ is 6.24 meV/GPa. It's the crystal's change of volume at a fixed number of sites. An atom's listed neighbours are only its nearest, and may leave out bonds that are over about a tenth longer. A charged defect's values depend on where its electrons go, and have the Fermi level tied to the valence band's top unless they name the conduction band. Where a strain splits either edge, dipoles and slopes take its mean, while the series takes the highest valence state and the lowest conduction one. Under biaxial strain the crystal is a film on the named plane with a free face, and under uniaxial stress a bar along the named direction with free sides, both by linear elasticity. Slopes are for the printed orientation under each equivalent plane or direction. The series takes at each sign the one that lowers the energy most, as if the defect could turn. Each charge is oriented and turned by itself, so the difference of two charges' printed slopes needn't be a level's.", "notes": ["At a biaxial strain of +2% in HSE06, the charge 0 may have changed its form, as an atom moved 0.41 Å and its energy is 44 meV lower than the stresses account for."], "host_crystal": {"space_group": "F-43m", "a_b_c_Å": {"HSE06": [5.465, 5.465, 5.465], "DD-r²SCAN": [5.444, 5.444, 5.444], "r²SCAN": [5.452, 5.452, 5.452]}, "volume_per_atom_Å3": {"HSE06": 20.4, "DD-r²SCAN": 20.17, "r²SCAN": 20.26}, "bulk_modulus_GPa": {"HSE06": 88, "DD-r²SCAN": 91, "r²SCAN": 88}, "elastic_constants_in_HSE06_GPa": {"C11": 142, "C12": 61, "C44": 72}, "band_gap_eV": {"HSE06": 2.27, "DD-r²SCAN": 2.35, "r²SCAN": 1.85}, "gap_under_pressure_meV_per_GPa": {"HSE06": -20.1, "DD-r²SCAN": -17.8, "r²SCAN": -19.1, "G₀W₀": -13.3}, "dipole_to_add_per_unit_charge_for_the_conduction_band_in_HSE06_eV": [-1.8, -1.8, -1.8, 0.0, 0.0, 0.0]}, "states": [{"charge": 1, "net_spin_μB": 0, "structure_in_HSE06": {"point_group_within_0.04_Å": "m", "in_words": "One Ga has 3 P at 2.22 to 2.27 Å, and lies 0.95 Å from a site of Ga, which in the perfect crystal has 4 neighbours at a mean 2.37 Å. One P lies between the sites, with 2 P at 2.20 Å and 1 Ga at 2.22 Å. The host's other largest moves are P by 0.49 Å.", "nearest_atoms_Å": ["Ga 0.25 0.25 -1.05", "P -0.25 -0.25 1.05", "P -1.08 1.72 1.55", "P 1.72 -1.08 1.55", "P 1.77 1.77 -1.69", "P -1.24 -1.24 -1.90"]}, "Bader_charges_and_volumes_in_HSE06": "Ga +0.88 e and 15.9 Å³; P -0.34 e and 19.8 Å³; the perfect host's Ga +0.97 e and 14.6 Å³; the perfect host's P -0.97 e and 26.2 Å³", "elastic_dipole_eV": {"HSE06": [8.5, 8.5, 21.2, 0.8, 0.8, 1.8], "DD-r²SCAN": [9.0, 9.0, 22.1, 0.9, 0.9, 1.9], "r²SCAN": [8.9, 8.9, 21.6, 0.8, 0.8, 1.8]}, "relaxation_volume_Å3": {"HSE06": 23.2, "DD-r²SCAN": 23.5, "r²SCAN": 24.0}, "relaxation_volume_with_the_Fermi_level_at_the_conduction_band_Å3": {"HSE06": 20.0, "DD-r²SCAN": 20.7, "r²SCAN": 21.0}, "slopes_of_the_formation_energy": {"meV_per_%_of_biaxial_strain": {"(0 0 1)": {"HSE06": 12, "DD-r²SCAN": 9, "r²SCAN": 6}, "(0 1 0), (1 0 0)": {"HSE06": -224, "DD-r²SCAN": -233, "r²SCAN": -230}}, "meV_per_%_of_strain_under_uniaxial_stress": {"[1 1 0]": {"HSE06": -13, "DD-r²SCAN": -14, "r²SCAN": -15}, "[1 -1 0]": {"HSE06": 24, "DD-r²SCAN": 23, "r²SCAN": 21}, "[1 0 -1], [0 1 -1]": {"HSE06": -101, "DD-r²SCAN": -106, "r²SCAN": -104}, "[0 1 1], [1 0 1]": {"HSE06": -118, "DD-r²SCAN": -123, "r²SCAN": -121}}}}, {"charge": 0, "net_spin_μB": 1, "structure_in_HSE06": {"point_group_within_0.04_Å": "m", "in_words": "One P lies between the sites, with 1 P at 2.10 Å and 1 Ga at 2.23 Å. One P has 1 P at 2.10 Å and 3 Ga at 2.32 to 2.42 Å, and lies 0.86 Å from a site of P, which in the perfect crystal has 4 neighbours at a mean 2.37 Å. The host's other largest moves are Ga by 0.49 Å. The largest moments, in μB, are 0.46 on P and 0.13 on P.", "nearest_atoms_Å": ["P -0.74 0.04 -0.74", "P 0.74 -0.04 0.74", "Ga -1.43 2.05 -1.43", "Ga 1.70 1.84 1.70", "Ga 1.75 -1.15 -1.15", "Ga -1.15 -1.15 1.75"]}, "Bader_charges_and_volumes_in_HSE06": "P -0.42 e and 21.6 Å³; P -0.73 e and 23.2 Å³", "elastic_dipole_eV": {"HSE06": [11.4, 13.0, 11.4, -4.1, 5.9, -4.1], "DD-r²SCAN": [12.0, 13.6, 12.0, -4.3, 6.5, -4.3], "r²SCAN": [11.7, 13.3, 11.7, -4.0, 6.3, -4.0]}, "relaxation_volume_Å3": {"HSE06": 21.8, "DD-r²SCAN": 22.1, "r²SCAN": 22.3}, "slopes_of_the_formation_energy": {"meV_per_%_of_biaxial_strain": {"(0 0 1), (1 0 0)": {"HSE06": -146, "DD-r²SCAN": -154, "r²SCAN": -151}, "(0 1 0)": {"HSE06": -117, "DD-r²SCAN": -123, "r²SCAN": -120}}, "meV_per_%_of_strain_under_uniaxial_stress": {"[1 1 0], [0 1 1]": {"HSE06": -29, "DD-r²SCAN": -32, "r²SCAN": -33}, "[1 -1 0], [0 1 -1]": {"HSE06": -113, "DD-r²SCAN": -119, "r²SCAN": -115}, "[1 0 -1]": {"HSE06": 4, "DD-r²SCAN": 5, "r²SCAN": 5}, "[1 0 1]": {"HSE06": -118, "DD-r²SCAN": -126, "r²SCAN": -123}}}}, {"charge": -1, "net_spin_μB": 0, "structure_in_HSE06": {"point_group_within_0.04_Å": "2", "in_words": "One P lies between the sites, with 1 P at 2.13 Å and 2 Ga at 2.26 to 2.29 Å. A second has the same distances. A site of P, which in the perfect crystal has 4 neighbours at a mean 2.37 Å, is empty, with 4 Ga at 2.61 to 2.63 Å from its middle. The host's other largest moves are Ga by 0.34 Å and Ga by 0.34 Å.", "nearest_atoms_Å": ["P -0.52 -0.15 -0.93", "P 0.52 -0.15 0.93", "Ga 1.44 1.80 1.59", "Ga -1.44 1.80 -1.59", "Ga 1.40 -1.13 -1.70", "Ga -1.40 -1.13 1.70"]}, "Bader_charges_and_volumes_in_HSE06": "P -0.69 e and 22.6 Å³; P -0.69 e and 22.6 Å³", "elastic_dipole_eV": {"HSE06": [7.7, 10.9, 17.5, 0.0, 0.4, 0.0], "DD-r²SCAN": [8.3, 11.5, 18.7, 0.0, 0.7, 0.0], "r²SCAN": [8.1, 11.2, 18.2, 0.0, 0.7, 0.0]}, "relaxation_volume_Å3": {"HSE06": 22.0, "DD-r²SCAN": 22.7, "r²SCAN": 22.8}, "relaxation_volume_with_the_Fermi_level_at_the_conduction_band_Å3": {"HSE06": 25.2, "DD-r²SCAN": 25.5, "r²SCAN": 25.8}, "slopes_of_the_formation_energy": {"meV_per_%_of_biaxial_strain": {"(0 0 1)": {"HSE06": -35, "DD-r²SCAN": -38, "r²SCAN": -38}, "(0 1 0)": {"HSE06": -159, "DD-r²SCAN": -172, "r²SCAN": -168}, "(1 0 0)": {"HSE06": -219, "DD-r²SCAN": -231, "r²SCAN": -225}}, "meV_per_%_of_strain_under_uniaxial_stress": {"[1 1 0], [1 -1 0]": {"HSE06": -17, "DD-r²SCAN": -19, "r²SCAN": -18}, "[1 0 -1]": {"HSE06": -73, "DD-r²SCAN": -77, "r²SCAN": -76}, "[0 1 1], [0 1 -1]": {"HSE06": -107, "DD-r²SCAN": -113, "r²SCAN": -110}, "[1 0 1]": {"HSE06": -82, "DD-r²SCAN": -92, "r²SCAN": -89}}}}], "levels": [{"transition": "(+1/0)", "above_the_valence_band_eV": {"HSE06": 1.19, "DD-r²SCAN": 1.16, "r²SCAN": 0.89}, "growth_of_its_distance_from_the_valence_band_meV_per_GPa": {"HSE06": -9, "DD-r²SCAN": -9, "r²SCAN": -10}, "growth_of_its_distance_from_the_conduction_band_meV_per_GPa": {"HSE06": -11, "DD-r²SCAN": -9, "r²SCAN": -9}}, {"transition": "(0/-1)", "above_the_valence_band_eV": {"HSE06": 1.23, "DD-r²SCAN": 1.27, "r²SCAN": 0.96}, "growth_of_its_distance_from_the_valence_band_meV_per_GPa": {"HSE06": 1, "DD-r²SCAN": 3, "r²SCAN": 3}, "growth_of_its_distance_from_the_conduction_band_meV_per_GPa": {"HSE06": -21, "DD-r²SCAN": -21, "r²SCAN": -22}}], "agreement_of_the_methods": "Each of the defect's volumes and slopes has 3 methods. Of the 26 that aren't close to zero, they agree on every sign, and their range is a median 5% of the largest size. They agree on the order of the charges' volumes.", "series_in_HSE06": {"hydrostatic_pressure": {"volume_change_%": [-1.5, 0.0, 1.5], "pressure_GPa": [1.36, 0.0, -1.27], "band_gap_eV": [2.246, 2.271, 2.295], "charge_+1": {"change_in_formation_energy_meV": [192, 0, -188], "the_same_at_the_conduction_band_meV": [168, 0, -164], "mean_distance_from_P_to_its_2_nearest_P_Å": [2.191, 2.198, 2.204]}, "charge_0": {"change_in_formation_energy_meV": [181, 0, -176], "mean_distance_from_P_to_its_1_nearest_P_Å": [2.1, 2.102, 2.103]}, "charge_-1": {"change_in_formation_energy_meV": [183, 0, -180], "mean_distance_from_P_to_its_1_nearest_P_Å": [2.126, 2.127, 2.127]}, "(+1/0)_above_the_valence_band_eV": [1.181, 1.192, 1.204], "(0/-1)_above_the_valence_band_eV": [1.234, 1.233, 1.229]}, "biaxial_strain_on_(0 0 1)_unless_another_is_named": {"strain_%": [-2.0, -1.0, 0.0, 1.0, 2.0], "stress_GPa": [-3.21, -1.55, 0.0, 1.46, 2.82], "volume_change_per_unit_strain": 1.14, "band_gap_eV": [2.046, 2.16, 2.271, 2.114, 1.959], "rise_of_the_valence_top_beyond_its_mean_slope_meV": [81, 38, 0, 71, 139], "what_spin–orbit_coupling_would_add_to_that_rise_meV": [0, 0, 0, -18, -24], "charge_+1": {"plane": ["(0 0 1)", "(0 0 1)", null, "(0 1 0)", "(0 1 0)"], "change_in_formation_energy_meV": [49, 24, 0, -153, -311], "the_same_at_the_conduction_band_meV": [-176, -86, 0, -310, -623], "mean_distance_from_P_to_its_2_nearest_P_Å": [2.181, 2.19, 2.198, 2.201, 2.205]}, "charge_0": {"plane": ["(0 1 0)", "(0 1 0)", null, "(0 0 1)", "(0 0 1)"], "change_in_formation_energy_meV": [231, 116, 0, -154, -399], "mean_distance_from_P_to_its_1_nearest_P_Å": [2.099, 2.1, 2.102, 2.102, 2.073]}, "charge_-1": {"plane": ["(0 0 1)", "(0 0 1)", null, "(1 0 0)", "(1 0 0)"], "change_in_formation_energy_meV": [-42, -11, 0, -292, -584], "mean_distance_from_P_to_its_1_nearest_P_Å": [2.106, 2.115, 2.127, 2.128, 2.129]}, "(+1/0)_above_the_valence_band_eV": [1.373, 1.284, 1.192, 1.191, 1.105], "(0/-1)_above_the_valence_band_eV": [0.96, 1.106, 1.233, 1.095, 1.047], "notes": ["At -2%, -1%, +1% and +2%, the two levels of the charge 0 are in reverse order, so it isn't stable at any Fermi level there."]}, "uniaxial_stress_along_[1 1 0]_unless_another_is_named": {"strain_%": [-1.0, 0.0, 1.0], "stress_GPa": [-1.5, 0.0, 1.44], "volume_change_per_unit_strain": 0.56, "band_gap_eV": [2.175, 2.271, 2.183], "rise_of_the_valence_top_beyond_its_mean_slope_meV": [60, 0, 34], "what_spin–orbit_coupling_would_add_to_that_rise_meV": [-17, 0, -6], "charge_+1": {"direction": ["[1 -1 0]", null, "[0 1 1]"], "change_in_formation_energy_meV": [34, 0, -88], "the_same_at_the_conduction_band_meV": [-62, 0, -176], "mean_distance_from_P_to_its_2_nearest_P_Å": [2.191, 2.198, 2.2]}, "charge_0": {"direction": ["[1 0 -1]", null, "[1 0 1]"], "change_in_formation_energy_meV": [-5, 0, -117], "mean_distance_from_P_to_its_1_nearest_P_Å": [2.101, 2.102, 2.102]}, "charge_-1": {"direction": ["[1 1 0]", null, "[0 1 1]"], "change_in_formation_energy_meV": [-48, 0, -143], "mean_distance_from_P_to_its_1_nearest_P_Å": [2.121, 2.127, 2.127]}, "(+1/0)_above_the_valence_band_eV": [1.153, 1.192, 1.164], "(0/-1)_above_the_valence_band_eV": [1.191, 1.233, 1.207]}}, "run_times": ["HSE06 relaxation and search for lower states of the perfect supercell, in the DFT code (256 atoms): 56 s on one H200.", "HSE06 relaxation and search for lower states, in the DFT code, 4 runs (257 atoms): 52 to 73 s each on one H200.", "HSE06 relaxations and searches for lower states under strain of the perfect supercell, in the DFT code, 8 runs (256 atoms): 92 to 179 s each on one H200.", "HSE06 relaxations and searches for lower states under strain of the perfect supercell, in the DFT code (256 atoms): 179 s on one H100.", "HSE06 relaxations and searches for lower states under strain, in the DFT code, 3 runs (257 atoms): 406 to 429 s each on one H200.", "r²SCAN relaxation and search for lower states of the perfect supercell, in the DFT code (256 atoms): 176 s on 32 vCPUs (AMD EPYC).", "r²SCAN relaxation, in the DFT code, 4 runs (257 atoms): 161 to 641 s each on 16 vCPUs (Intel Xeon).", "DD-r²SCAN relaxation and search for lower states of the perfect supercell, in the DFT code (256 atoms): 72 s on one H100.", "DD-r²SCAN relaxation and search for lower states, in the DFT code, 3 runs (257 atoms): 76 to 82 s each on one H200.", "r²SCAN relaxation and search for lower states, in the DFT code, 3 runs (257 atoms): 340 to 599 s each on 32 vCPUs (Intel Xeon)."]}